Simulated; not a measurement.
{"material": "P6₃22 CaTa₄O₁₁(10-12) on Pna2₁ ZnGeN₂(100)", "family": "junctions of semiconductors and insulators", "design": {"substrate": "ZnGeN2", "film": "CaTa4O11", "fit": 1}, "method": "One abrupt interface between two stoichiometric slabs in vacuum, at 0 K, with the film strained to the substrate. Indices are on the axes of each space group's standard setting. Each crystal was relaxed beforehand in r²SCAN+rVV10 in VASP. The learned potential PET-MAD ranked its faces and endings, and with D3 chose the arrangement, and but for magnetic metals and some other magnets set the film's thinning and inner displacements and each slab's far face, which DFT holds as they are. r²SCAN+rVV10 in our DFT code (PAW, 480 eV, dipole correction) relaxed up to 6 Å on each side of the interface, and the same atoms of each slab alone, for up to three pairs of endings. The values are those of the pair with the highest work of separation less the cost of its two cuts, which is the potential's less what the bare slabs gain in DFT. That pair's bare film is then compared, by its shape, with a table, made once beforehand, of the substrates that this library's calculations relaxed for the same cut of its face. Here the most like of them lies clearly above the lowest in a cell that tiles this one, of those with no more paired anions. So the film is also started from that lowest slab, strained to fit, and relaxed and run in the same way as the search's. It ends 0.29 J/m² lower, so the work of separation, the film's bare levels and the dipole are that film's. The field that carries the film's band edges to the interface in the joined cell is still fitted with the search's own film. Band edges are those of the unstrained bulk crystals in HSE06, plus any spin–orbit shift, lined up by the atoms' potentials in each slab's middle, and followed to the interface along any field there. The spin–orbit shifts of ZnGeN₂ and CaTa₄O₁₁ are from r²SCAN in VASP.", "check_against_measurements": {"summary": "The valence offsets were compared with published measurements on 103 pairs, whatever face was measured, and the conduction offsets on 40, many of them derived from measured gaps. They were 0.91 and 0.93 eV off (root mean square). Half of the valence offsets were within 0.38 eV, but 19 missed by over 1 eV, and the worst by 3.9 eV. Sorted afterwards, those with a face that is said to be made neutral by a partly filled plane, or with a warning of a field, did no better than predicting no change, and those with a gap of over 6 eV were about 1.2 eV off. The work and the dipole are unchecked. About a fifth of the library was added after this comparison: most of its magnets, ordered alloys and semimetals, every crystal of over 24 atoms, and those with Pr, Nd or a noble gas.", "properties": {"valence offset": {"bar": "missed, with a mean error in a change of 0.92 eV, against a bar of 0.35 and 1.76 for predicting no change", "least_change_taken_as_resolved": "0.95 eV"}, "conduction offset": {"bar": "missed, with a mean error in a change of 0.70 eV, against a bar of 0.35 and 1.42 for predicting no change", "least_change_taken_as_resolved": "0.95 eV"}}}, "warnings": ["Only those faces of CaTa₄O₁₁ that have small cells were tried, so it may have one of lower energy.", "Nothing tests how far the two crystals would react in time, or whether this interface could be grown. Other faces, endings or oxygen contents can give very different values."], "caution": "Some of these results are doubtful; see the notes after them.", "substrate": {"formula": "ZnGeN2", "space_group": "Pna2_1", "lattice_lengths_A": [5.439, 6.42, 5.182], "face": "(100)", "cells_in_the_ending": 1, "outer_planes_before_relaxing": "ZnGeN₂, ZnGeN₂ at 1.0 Å, ZnGeN₂ at 2.8 Å", "on_the_relaxed_bare_face": "each element's outermost atom lies at a depth of 0.0 Å for N, 0.3 Å for Zn and 0.5 Å for Ge", "hse06_gap_eV": 3.26, "r2scan_rvv10_gap_without_spin_orbit_coupling_eV": 2.27, "spin_orbit_coupling_included": true, "bare_ionisation_energy_eV": 6.77, "bare_electron_affinity_eV": 3.5}, "film": {"formula": "CaTa4O11", "space_group": "P6_322", "lattice_lengths_A": [6.202, 6.202, 12.276], "face": "(10-12)", "cells_in_the_ending": 1, "outer_planes_before_relaxing": "Ta₂O₂, O₆ at 0.6 Å, CaTaO at 1.0 Å, Ta₂O₃ at 1.6 Å", "on_the_relaxed_bare_face": "each element's outermost atom lies at a depth of 0.0 Å for O, 0.7 Å for Ta and 1.2 Å for Ca", "note": "The lattice lengths are the unstrained crystal's, and the bare levels the strained film's.", "hse06_gap_eV": 4.95, "r2scan_rvv10_gap_without_spin_orbit_coupling_eV": 4.12, "spin_orbit_coupling_included": true, "bare_ionisation_energy_eV": 7.92, "bare_electron_affinity_eV": 2.97}, "fit": "1 cell of CaTa₄O₁₁(10-12) on 3 of ZnGeN₂(100), with [1-210] along [010], in 99.8 Å² and 328 atoms; the film is strained by +3.5% and −4.7% in the plane and +0.5% along its normal", "values": {"valence_offset_eV": -1.36, "conduction_offset_eV": 0.33, "work_of_separation_J_per_m2": 1.53, "shortest_distance_across_A": 1.81, "interface_dipole_eV": -0.2, "alignment": "straddling (type I), with the lower conduction edge in ZnGeN₂ and the higher valence edge in ZnGeN₂"}, "standard_errors": {}, "definitions": {"valence_offset_eV": "The film's valence edge less the substrate's.", "conduction_offset_eV": "The film's conduction edge less the substrate's.", "work_of_separation_J_per_m2": "The energy to part the interface into two relaxed slabs, with the film still strained.", "shortest_distance_across_A": "The shortest distance between an atom of the substrate and one of the film.", "interface_dipole_eV": "How far joining raises the film's levels against the substrate's, from where a common vacuum level puts them."}, "search": ["the learned potential PET-MAD, with D3's dispersion, relaxed 32 placings, and has a work of separation of 1.75 J/m² for this one, against its own bare slabs", "ZnGeN₂ ends, before relaxing and in one cell of its face, in ZnGeN₂, ZnGeN₂ at 1.0 Å, ZnGeN₂ at 2.8 Å", "CaTa₄O₁₁ ends, before relaxing and in one cell of its face, in Ta₂O₂, O₆ at 0.6 Å, CaTaO at 1.0 Å, Ta₂O₃ at 1.6 Å", "CaTa₄O₁₁ is chiral, and the search may have laid it in either hand"], "other_endings": [], "bonding": "shortest distance across 1.81 Å (O–Ge, the film's atom first); contacts within 1.17 times their covalent radii and 0.7 Å of both atoms' shortest: O–Ge 3.0 per nm² at 1.81–1.89 Å, Ta–N 4.0 per nm² at 1.93–2.72 Å, O–Zn 2.0 per nm² at 2.06–2.15 Å, Ta–Zn 1.0 per nm² at 2.66 Å", "structure": {"cell_A": [[0.0, 6.42, 0.0], [-15.546, 0.0, 0.0], [0.0, 0.0, 51.84]], "symbols": "N Zn Ge N N Ge Zn N N Zn Ge N N Ge Zn N N Zn Ge N N Ge Zn N N Zn Ge N N Ge Zn N N Zn Ge N N Ge Zn N N Zn Ge N N Ge Zn N N Zn Ge N N Ge Zn N N Zn Ge N N Ge Zn N N Zn Ge N N Ge Zn N N Zn Ge N N Ge Zn N N Zn Ge N N Ge Zn N N Zn Ge N N Ge Zn N N Zn Ge N N Ge Zn N N Zn Ge N N Ge Zn N N Zn Ge N N Ge Zn N N Zn Ge N N Ge Zn N N Zn Ge N N Ge Zn N N Zn Ge N N Ge Zn N N Zn Ge N N Ge Zn N N Zn Ge N N Ge Zn N N Zn Ge N N Ge Zn N O O Ta Ta O O O O O O Ca Ta O O Ta Ta O O O O Ca Ta O O O O O O Ta Ta O O O O Ta Ta O O O O O O Ca Ta O O Ta Ta O O O O Ca Ta O O O O O O Ta Ta O O O O Ta Ta O O O O O O Ca Ta O O Ta Ta O O O O Ca Ta O O O O O O Ta Ta O O O O Ta Ta O O O O O O Ca Ta O O Ta Ta O O O O Ca Ta O O O O O O Ta Ta O O O O Ta Ta O O O O O O Ca Ta O O Ta Ta O O O O Ca Ta O O O O O O Ta Ta O O", "substrate_atoms": 168, "positions_from_the_learned_potential_A": [[-9.81, 5.56, 6.8], [-7.95, 5.64, 7.09], [-7.89, 2.46, 7.29], [-9.63, 2.5, 7.05], [-7.01, 3.98, 7.64], [-5.14, 4.11, 7.68], [-10.36, 0.76, 7.69], [-7.19, 0.9, 7.89], [-9.82, 4.1, 9.53], [-7.79, 4.03, 9.67], [-7.78, 0.79, 9.71], [-9.63, 0.71, 9.72], [-7.03, 5.7, 10.43], [-5.16, 5.6, 10.48], [-10.35, 2.41, 10.51], [-7.21, 2.32, 10.6], [-9.8, 5.52, 12.26], [-7.77, 5.62, 12.34], [-7.77, 2.41, 12.37], [-9.63, 2.5, 12.43], [-7.04, 3.92, 13.15], [-5.18, 4.01, 13.21], [-10.36, 0.8, 13.24], [-7.21, 0.9, 13.32], [-9.8, 4.11, 14.98], [-7.77, 4.01, 15.06], [-7.77, 0.8, 15.09], [-9.63, 0.71, 15.15], [-7.04, 5.71, 15.87], [-5.18, 5.62, 15.93], [-10.36, 2.41, 15.96], [-7.21, 2.31, 16.04], [-9.8, 5.52, 17.7], [-7.77, 5.62, 17.78], [-7.77, 2.41, 17.81], [-9.63, 2.5, 17.87], [-7.04, 3.92, 18.59], [-5.18, 4.01, 18.65], [-10.36, 0.8, 18.68], [-7.21, 0.9, 18.76], [-9.8, 4.13, 20.44], [-7.76, 4.04, 20.53], [-7.74, 0.8, 20.56], [-9.62, 0.73, 20.63], [-7.01, 5.71, 21.27], [-5.2, 5.55, 21.25], [-10.36, 2.45, 21.4], [-7.23, 2.33, 21.49], [-9.79, 5.59, 23.28], [-7.87, 5.76, 24.18], [-7.77, 2.5, 23.28], [-9.65, 2.58, 23.43], [-7.05, 3.98, 24.01], [-5.25, 4.0, 23.95], [-10.49, 0.89, 23.87], [-7.08, 1.17, 24.32], [-4.63, 5.56, 6.8], [-2.77, 5.64, 7.09], [-2.71, 2.46, 7.29], [-4.45, 2.5, 7.05], [-1.83, 3.98, 7.64], [-15.5, 4.11, 7.68], [-5.18, 0.76, 7.69], [-2.01, 0.9, 7.89], [-4.64, 4.1, 9.53], [-2.61, 4.03, 9.67], [-2.6, 0.79, 9.71], [-4.45, 0.71, 9.72], [-1.85, 5.7, 10.43], [-15.52, 5.6, 10.48], [-5.17, 2.41, 10.51], [-2.03, 2.32, 10.6], [-4.62, 5.52, 12.26], [-2.59, 5.62, 12.34], [-2.59, 2.41, 12.37], [-4.45, 2.5, 12.43], [-1.86, 3.92, 13.15], [-0.0, 4.01, 13.21], [-5.18, 0.8, 13.24], [-2.03, 0.9, 13.32], [-4.62, 4.11, 14.98], [-2.59, 4.01, 15.06], [-2.59, 0.8, 15.09], [-4.45, 0.71, 15.15], [-1.86, 5.71, 15.87], [-0.0, 5.62, 15.93], [-5.18, 2.41, 15.96], [-2.03, 2.31, 16.04], [-4.62, 5.52, 17.7], [-2.59, 5.62, 17.78], [-2.59, 2.41, 17.81], [-4.45, 2.5, 17.87], [-1.86, 3.92, 18.59], [-0.0, 4.01, 18.65], [-5.18, 0.8, 18.68], [-2.03, 0.9, 18.76], [-4.6, 4.04, 20.4], [-2.57, 3.96, 20.55], [-2.59, 0.78, 20.54], [-4.45, 0.68, 20.58], [-1.87, 5.69, 21.29], [-0.03, 5.63, 21.33], [-5.18, 2.37, 21.39], [-2.08, 2.25, 21.54], [-4.55, 5.4, 23.01], [-2.57, 5.63, 23.31], [-2.55, 2.3, 23.41], [-4.46, 2.38, 23.46], [-1.91, 3.9, 23.89], [-0.15, 4.14, 24.06], [-5.38, 0.59, 23.54], [-1.92, 0.81, 24.34], [-14.99, 5.56, 6.8], [-13.14, 5.64, 7.09], [-13.08, 2.46, 7.29], [-14.81, 2.5, 7.05], [-12.19, 3.98, 7.64], [-10.32, 4.11, 7.68], [-15.54, 0.76, 7.69], [-12.37, 0.9, 7.89], [-15.0, 4.1, 9.53], [-12.98, 4.03, 9.67], [-12.97, 0.79, 9.71], [-14.81, 0.71, 9.72], [-12.21, 5.7, 10.43], [-10.34, 5.6, 10.48], [-15.54, 2.41, 10.51], [-12.39, 2.32, 10.6], [-14.98, 5.52, 12.26], [-12.95, 5.62, 12.34], [-12.95, 2.41, 12.37], [-14.82, 2.5, 12.43], [-12.22, 3.92, 13.15], [-10.36, 4.01, 13.21], [-15.54, 0.8, 13.24], [-12.39, 0.9, 13.32], [-14.98, 4.11, 14.98], [-12.95, 4.01, 15.06], [-12.95, 0.8, 15.09], [-14.82, 0.71, 15.15], [-12.22, 5.71, 15.87], [-10.36, 5.62, 15.93], [-15.54, 2.41, 15.96], [-12.39, 2.31, 16.04], [-14.98, 5.52, 17.7], [-12.95, 5.62, 17.78], [-12.95, 2.41, 17.81], [-14.82, 2.5, 17.87], [-12.22, 3.92, 18.59], [-10.36, 4.01, 18.65], [-15.54, 0.8, 18.68], [-12.39, 0.9, 18.76], [-14.98, 4.12, 20.41], [-12.94, 4.06, 20.47], [-12.96, 0.83, 20.52], [-14.82, 0.74, 20.59], [-12.19, 5.76, 21.29], [-10.32, 5.64, 21.41], [-0.07, 2.45, 21.39], [-12.4, 2.35, 21.41], [-15.01, 5.59, 23.09], [-13.03, 5.7, 23.15], [-13.02, 2.57, 23.13], [-14.84, 2.65, 23.31], [-12.29, 4.05, 23.78], [-10.55, 4.09, 24.08], [-0.04, 0.92, 23.82], [-12.46, 1.04, 24.1], [-6.13, 0.37, 45.04], [-0.31, 4.14, 44.82], [-5.39, 1.95, 44.45], [-13.06, 1.03, 44.46], [-10.99, 4.82, 44.48], [-13.61, 2.76, 44.86], [-8.28, 5.59, 44.56], [-2.94, 5.23, 44.52], [-13.75, 5.77, 44.91], [-5.9, 3.77, 44.84], [-1.99, 3.17, 43.85], [-9.92, 6.14, 43.88], [-11.21, 1.16, 44.45], [-3.61, 1.6, 44.22], [-6.55, 5.22, 43.71], [-14.44, 4.26, 43.78], [-5.95, 1.95, 42.76], [-13.61, 1.02, 42.77], [-9.1, 1.6, 43.14], [-1.43, 0.94, 43.02], [-10.89, 3.23, 42.75], [-3.02, 6.18, 43.03], [-7.41, 3.97, 42.49], [-15.17, 5.5, 42.38], [-10.01, 5.39, 42.16], [-4.95, 5.72, 42.76], [-15.52, 3.02, 42.48], [-2.25, 4.66, 42.11], [-15.42, 1.06, 41.85], [-7.73, 1.95, 41.87], [-13.02, 3.74, 42.04], [-7.33, 6.37, 42.06], [-8.97, 3.19, 40.94], [-3.2, 0.55, 40.87], [-8.53, 5.19, 40.84], [-0.79, 4.29, 40.87], [-14.17, 1.6, 40.46], [-0.59, 6.36, 40.4], [-11.31, 2.5, 40.47], [-6.5, 2.12, 40.34], [-1.16, 2.36, 40.5], [-8.83, 0.76, 40.41], [-5.24, 0.02, 40.04], [-13.11, 3.21, 40.15], [-14.73, 4.25, 39.85], [-7.09, 4.81, 39.67], [-9.77, 2.13, 39.38], [-1.99, 0.97, 39.38], [-9.75, 4.96, 39.37], [-2.01, 4.58, 39.39], [-12.44, 4.78, 39.07], [-4.79, 4.22, 38.93], [-14.2, 6.37, 38.72], [-6.43, 3.2, 38.72], [-10.65, 0.76, 38.35], [-2.83, 2.38, 38.32], [-13.16, 2.15, 38.33], [-8.21, 2.55, 38.33], [-3.41, 6.38, 38.32], [-5.52, 1.55, 38.14], [-3.18, 4.33, 37.89], [-10.96, 5.2, 37.89], [-0.8, 0.57, 37.88], [-10.59, 3.17, 37.78], [-12.32, 6.38, 36.91], [-6.57, 3.77, 36.81], [-11.94, 1.99, 36.81], [-4.19, 1.12, 36.81], [-1.83, 4.74, 36.57], [-3.96, 3.17, 36.38], [-14.69, 5.78, 36.37], [-9.78, 5.36, 36.37], [-4.51, 5.58, 36.38], [-12.29, 3.96, 36.35], [-8.7, 3.17, 35.98], [-0.94, 6.39, 35.97], [-2.55, 1.04, 35.79], [-10.46, 1.6, 35.61], [-13.14, 5.34, 35.32], [-5.36, 4.18, 35.32], [-13.12, 1.75, 35.31], [-5.38, 1.37, 35.33], [-0.27, 1.57, 35.01], [-8.16, 1.01, 34.87], [-2.03, 3.16, 34.66], [-9.8, 6.41, 34.66], [-14.02, 3.97, 34.29], [-6.2, 5.59, 34.26], [-0.98, 5.36, 34.26], [-11.58, 5.76, 34.27], [-6.78, 3.17, 34.26], [-8.89, 4.76, 34.07], [-6.55, 1.12, 33.83], [-14.33, 1.99, 33.83], [-4.17, 3.78, 33.82], [-13.96, 6.38, 33.72], [-0.15, 3.17, 32.84], [-9.94, 0.56, 32.75], [-15.31, 5.2, 32.75], [-7.56, 4.33, 32.75], [-5.2, 1.53, 32.51], [-7.33, 6.38, 32.32], [-2.52, 2.57, 32.31], [-13.15, 2.15, 32.3], [-7.88, 2.37, 32.32], [-0.11, 0.75, 32.29], [-12.07, 6.38, 31.92], [-4.31, 3.18, 31.9], [-5.92, 4.25, 31.72], [-13.84, 4.81, 31.54], [-0.97, 2.13, 31.25], [-8.73, 0.97, 31.25], [-0.95, 4.96, 31.24], [-8.75, 4.58, 31.26], [-3.64, 4.78, 30.95], [-11.53, 4.18, 30.94], [-5.43, 6.37, 30.62], [-13.2, 3.2, 30.61], [-1.85, 0.75, 30.19], [-9.63, 2.36, 30.21], [-4.3, 2.12, 30.18], [-14.97, 2.55, 30.18], [-10.17, 6.38, 30.27], [-12.33, 1.55, 29.89], [-10.0, 4.35, 29.83], [-2.15, 5.17, 29.75], [-7.51, 0.56, 29.83], [-1.77, 3.18, 29.63], [-3.5, 6.31, 28.72], [-13.29, 3.93, 28.77], [-3.07, 1.9, 28.69], [-10.82, 1.13, 28.76], [-8.51, 4.71, 28.59], [-10.74, 3.18, 28.31], [-5.9, 5.64, 28.21], [-0.96, 5.4, 28.15], [-11.18, 5.57, 28.37], [-3.53, 3.85, 28.19], [-15.41, 3.34, 27.74], [-7.71, 6.29, 27.85], [-9.16, 1.13, 27.79], [-1.48, 1.55, 27.5], [-4.37, 5.19, 27.14], [-12.12, 4.23, 27.21], [-4.16, 1.68, 27.13], [-11.57, 1.24, 26.98], [-6.88, 1.8, 27.2], [-15.03, 0.97, 25.89], [-8.69, 3.28, 26.84], [-1.12, 6.38, 26.41], [-4.98, 3.77, 25.81], [-13.07, 5.65, 26.44], [-8.01, 5.53, 26.21], [-2.81, 5.61, 26.19], [-13.4, 2.95, 26.42], [-0.11, 4.75, 25.77], [-13.1, 1.08, 25.93], [-5.61, 1.77, 25.91], [-10.58, 4.09, 25.87], [-5.23, 6.36, 25.67]], "relaxed_positions_A": [[-9.81, 5.56, 6.8], [-7.95, 5.64, 7.09], [-7.89, 2.46, 7.29], [-9.63, 2.5, 7.05], [-7.01, 3.98, 7.64], [-5.14, 4.11, 7.68], [-10.36, 0.76, 7.69], [-7.19, 0.9, 7.89], [-9.82, 4.1, 9.53], [-7.79, 4.03, 9.67], [-7.78, 0.79, 9.71], [-9.63, 0.71, 9.72], [-7.03, 5.7, 10.43], [-5.16, 5.6, 10.48], [-10.35, 2.41, 10.51], [-7.21, 2.32, 10.6], [-9.8, 5.52, 12.26], [-7.77, 5.62, 12.34], [-7.77, 2.41, 12.37], [-9.63, 2.5, 12.43], [-7.04, 3.92, 13.15], [-5.18, 4.01, 13.21], [-10.36, 0.8, 13.24], [-7.21, 0.9, 13.32], [-9.8, 4.11, 14.98], [-7.77, 4.01, 15.06], [-7.77, 0.8, 15.09], [-9.63, 0.71, 15.15], [-7.04, 5.71, 15.87], [-5.18, 5.62, 15.93], [-10.36, 2.41, 15.96], [-7.21, 2.31, 16.04], [-9.8, 5.52, 17.7], [-7.77, 5.62, 17.78], [-7.77, 2.41, 17.81], [-9.63, 2.5, 17.87], [-7.04, 3.92, 18.59], [-5.18, 4.01, 18.65], [-10.36, 0.8, 18.68], [-7.21, 0.9, 18.76], [-9.8, 4.13, 20.45], [-7.76, 4.04, 20.52], [-7.74, 0.8, 20.56], [-9.62, 0.74, 20.63], [-7.01, 5.71, 21.27], [-5.2, 5.54, 21.26], [-10.36, 2.44, 21.4], [-7.22, 2.33, 21.49], [-9.79, 5.59, 23.28], [-7.88, 5.76, 24.16], [-7.78, 2.49, 23.28], [-9.65, 2.58, 23.43], [-7.05, 3.97, 24.03], [-5.25, 4.0, 23.96], [-10.49, 0.89, 23.88], [-7.09, 1.16, 24.32], [-4.63, 5.56, 6.8], [-2.77, 5.64, 7.09], [-2.71, 2.46, 7.29], [-4.45, 2.5, 7.05], [-1.83, 3.98, 7.64], [-15.5, 4.11, 7.68], [-5.18, 0.76, 7.69], [-2.01, 0.9, 7.89], [-4.64, 4.1, 9.53], [-2.61, 4.03, 9.67], [-2.6, 0.79, 9.71], [-4.45, 0.71, 9.72], [-1.85, 5.7, 10.43], [-15.52, 5.6, 10.48], [-5.17, 2.41, 10.51], [-2.03, 2.32, 10.6], [-4.62, 5.52, 12.26], [-2.59, 5.62, 12.34], [-2.59, 2.41, 12.37], [-4.45, 2.5, 12.43], [-1.86, 3.92, 13.15], [-0.0, 4.01, 13.21], [-5.18, 0.8, 13.24], [-2.03, 0.9, 13.32], [-4.62, 4.11, 14.98], [-2.59, 4.01, 15.06], [-2.59, 0.8, 15.09], [-4.45, 0.71, 15.15], [-1.86, 5.71, 15.87], [-0.0, 5.62, 15.93], [-5.18, 2.41, 15.96], [-2.03, 2.31, 16.04], [-4.62, 5.52, 17.7], [-2.59, 5.62, 17.78], [-2.59, 2.41, 17.81], [-4.45, 2.5, 17.87], [-1.86, 3.92, 18.59], [-0.0, 4.01, 18.65], [-5.18, 0.8, 18.68], [-2.03, 0.9, 18.76], [-4.6, 4.03, 20.4], [-2.56, 3.95, 20.55], [-2.59, 0.78, 20.54], [-4.45, 0.68, 20.59], [-1.87, 5.69, 21.31], [-0.03, 5.63, 21.33], [-5.18, 2.37, 21.39], [-2.08, 2.24, 21.56], [-4.54, 5.38, 23.01], [-2.57, 5.62, 23.33], [-2.54, 2.29, 23.43], [-4.46, 2.37, 23.5], [-1.91, 3.88, 23.93], [-0.14, 4.14, 24.06], [-5.39, 0.58, 23.54], [-1.89, 0.8, 24.38], [-14.99, 5.56, 6.8], [-13.14, 5.64, 7.09], [-13.08, 2.46, 7.29], [-14.81, 2.5, 7.05], [-12.19, 3.98, 7.64], [-10.32, 4.11, 7.68], [-15.54, 0.76, 7.69], [-12.37, 0.9, 7.89], [-15.0, 4.1, 9.53], [-12.98, 4.03, 9.67], [-12.97, 0.79, 9.71], [-14.81, 0.71, 9.72], [-12.21, 5.7, 10.43], [-10.34, 5.6, 10.48], [-15.54, 2.41, 10.51], [-12.39, 2.32, 10.6], [-14.98, 5.52, 12.26], [-12.95, 5.62, 12.34], [-12.95, 2.41, 12.37], [-14.82, 2.5, 12.43], [-12.22, 3.92, 13.15], [-10.36, 4.01, 13.21], [-15.54, 0.8, 13.24], [-12.39, 0.9, 13.32], [-14.98, 4.11, 14.98], [-12.95, 4.01, 15.06], [-12.95, 0.8, 15.09], [-14.82, 0.71, 15.15], [-12.22, 5.71, 15.87], [-10.36, 5.62, 15.93], [-15.54, 2.41, 15.96], [-12.39, 2.31, 16.04], [-14.98, 5.52, 17.7], [-12.95, 5.62, 17.78], [-12.95, 2.41, 17.81], [-14.82, 2.5, 17.87], [-12.22, 3.92, 18.59], [-10.36, 4.01, 18.65], [-15.54, 0.8, 18.68], [-12.39, 0.9, 18.76], [-14.98, 4.12, 20.41], [-12.94, 4.07, 20.47], [-12.96, 0.83, 20.51], [-14.82, 0.74, 20.59], [-12.19, 5.76, 21.3], [-10.32, 5.64, 21.41], [-0.07, 2.45, 21.39], [-12.4, 2.35, 21.41], [-15.01, 5.59, 23.09], [-13.03, 5.7, 23.15], [-13.02, 2.58, 23.13], [-14.84, 2.66, 23.31], [-12.3, 4.05, 23.79], [-10.55, 4.09, 24.07], [-0.02, 0.92, 23.82], [-12.46, 1.05, 24.1], [-6.15, 0.39, 45.04], [-0.33, 4.15, 44.82], [-5.41, 1.96, 44.45], [-13.08, 1.05, 44.46], [-11.0, 4.83, 44.48], [-13.62, 2.77, 44.86], [-8.3, 5.6, 44.56], [-2.95, 5.24, 44.52], [-13.76, 5.79, 44.91], [-5.92, 3.79, 44.84], [-2.01, 3.18, 43.85], [-9.94, 6.16, 43.88], [-11.22, 1.18, 44.45], [-3.63, 1.62, 44.22], [-6.56, 5.24, 43.71], [-14.46, 4.28, 43.78], [-5.97, 1.97, 42.76], [-13.63, 1.04, 42.77], [-9.12, 1.61, 43.14], [-1.45, 0.96, 43.02], [-10.9, 3.24, 42.75], [-3.04, 6.19, 43.02], [-7.43, 3.99, 42.49], [-15.18, 5.52, 42.38], [-10.03, 5.41, 42.16], [-4.97, 5.74, 42.76], [-15.53, 3.04, 42.48], [-2.27, 4.68, 42.11], [-15.43, 1.07, 41.85], [-7.74, 1.96, 41.87], [-13.03, 3.75, 42.04], [-7.35, 6.38, 42.06], [-8.99, 3.2, 40.94], [-3.21, 0.56, 40.87], [-8.54, 5.2, 40.84], [-0.8, 4.3, 40.87], [-14.18, 1.61, 40.46], [-0.6, 6.37, 40.4], [-11.33, 2.52, 40.47], [-6.51, 2.14, 40.34], [-1.18, 2.38, 40.5], [-8.85, 0.78, 40.41], [-5.25, 0.03, 40.04], [-13.13, 3.22, 40.15], [-14.74, 4.27, 39.85], [-7.11, 4.82, 39.67], [-9.79, 2.14, 39.38], [-2.01, 0.99, 39.38], [-9.77, 4.97, 39.37], [-2.02, 4.6, 39.39], [-12.46, 4.79, 39.07], [-4.81, 4.24, 38.93], [-14.22, 6.39, 38.72], [-6.44, 3.21, 38.72], [-10.67, 0.77, 38.35], [-2.84, 2.39, 38.32], [-13.17, 2.16, 38.32], [-8.23, 2.57, 38.33], [-3.43, 6.39, 38.32], [-5.53, 1.56, 38.13], [-3.2, 4.35, 37.89], [-10.97, 5.22, 37.89], [-0.82, 0.59, 37.88], [-10.6, 3.18, 37.78], [-12.34, 6.4, 36.91], [-6.59, 3.79, 36.81], [-11.96, 2.0, 36.81], [-4.2, 1.13, 36.81], [-1.85, 4.76, 36.57], [-3.97, 3.18, 36.38], [-14.71, 5.79, 36.37], [-9.79, 5.38, 36.36], [-4.53, 5.59, 36.38], [-12.3, 3.97, 36.35], [-8.72, 3.18, 35.98], [-0.95, 6.41, 35.97], [-2.57, 1.06, 35.79], [-10.48, 1.61, 35.6], [-13.16, 5.35, 35.32], [-5.38, 4.2, 35.31], [-13.14, 1.76, 35.3], [-5.39, 1.39, 35.33], [-0.28, 1.58, 35.01], [-8.18, 1.03, 34.87], [-2.05, 3.18, 34.65], [-9.81, 6.42, 34.66], [-14.04, 3.98, 34.29], [-6.22, 5.6, 34.26], [-1.0, 5.37, 34.26], [-11.6, 5.78, 34.27], [-6.8, 3.18, 34.26], [-8.91, 4.77, 34.07], [-6.57, 1.14, 33.83], [-14.34, 2.01, 33.83], [-4.19, 3.8, 33.82], [-13.97, 6.39, 33.72], [-0.16, 3.19, 32.84], [-9.96, 0.58, 32.75], [-15.33, 5.21, 32.75], [-7.57, 4.34, 32.75], [-5.22, 1.55, 32.51], [-7.34, 6.39, 32.32], [-2.53, 2.58, 32.31], [-13.16, 2.17, 32.3], [-7.9, 2.38, 32.32], [-0.13, 0.76, 32.29], [-12.09, 6.39, 31.92], [-4.33, 3.2, 31.9], [-5.94, 4.27, 31.72], [-13.85, 4.82, 31.54], [-0.98, 2.14, 31.25], [-8.75, 0.99, 31.25], [-0.97, 4.97, 31.24], [-8.76, 4.6, 31.26], [-3.65, 4.79, 30.94], [-11.53, 4.18, 30.94], [-5.43, 6.38, 30.61], [-13.21, 3.22, 30.59], [-1.87, 0.77, 30.2], [-9.64, 2.37, 30.2], [-4.31, 2.14, 30.19], [-14.98, 2.56, 30.19], [-10.19, 6.39, 30.28], [-12.35, 1.57, 29.88], [-10.01, 4.36, 29.82], [-2.16, 5.2, 29.73], [-7.53, 0.57, 29.83], [-1.78, 3.19, 29.63], [-3.53, 6.34, 28.72], [-13.3, 3.96, 28.77], [-3.08, 1.92, 28.7], [-10.83, 1.15, 28.77], [-8.51, 4.72, 28.6], [-10.75, 3.19, 28.3], [-5.91, 5.65, 28.22], [-1.0, 5.41, 28.15], [-11.19, 5.57, 28.38], [-3.54, 3.87, 28.2], [-15.43, 3.37, 27.72], [-7.71, 6.3, 27.85], [-9.17, 1.13, 27.8], [-1.51, 1.55, 27.5], [-4.38, 5.21, 27.14], [-12.12, 4.25, 27.19], [-4.2, 1.71, 27.16], [-11.58, 1.24, 26.98], [-6.89, 1.79, 27.19], [-15.04, 1.01, 25.9], [-8.7, 3.29, 26.85], [-1.15, 6.42, 26.36], [-4.98, 3.79, 25.82], [-13.09, 5.66, 26.44], [-8.02, 5.53, 26.21], [-2.83, 5.6, 26.19], [-13.4, 2.96, 26.42], [-0.12, 4.8, 25.76], [-13.1, 1.1, 25.92], [-5.62, 1.79, 25.9], [-10.59, 4.11, 25.88], [-5.23, 6.38, 25.67]], "largest_force_eV_per_A": 0.025}, "notes_on_the_results": {"warnings": ["Alone, the slab of CaTa₄O₁₁ has rearranged, moving an atom of O by 2.1 Å. Its bare levels are that slab's, and the work is measured against it.", "In the joined cell, through much of the slab of CaTa₄O₁₁, some distances between neighbours have changed by about 0.3 Å beyond any strain, so it may no longer have the structure that is named.", "The joined cell is the search's own, and wasn't started again from the lower bare film, so it may not be the lowest. A lower one would have a higher work, and could have another line-up and dipole.", "The comparison with measurements had each search's own bare slabs and joined cell, so it doesn't test a work that is found this way."]}, "run_times": ["structure search with the learned potential PET-MAD and D3 (328 atoms): 1,522 s on 16 vCPUs (AMD EPYC).", "r²SCAN+rVV10 potentials and edges of a bulk crystal in our DFT code, 2 runs (16 to 32 atoms): 10 to 14 s each on 16 vCPUs (AMD EPYC).", "HSE06 band edges of a bulk crystal in our DFT code (16 atoms): 16 s on 16 vCPUs (AMD EPYC).", "HSE06 band edges of a bulk crystal in our DFT code (32 atoms): 20 s on 60 vCPUs (AMD EPYC).", "r²SCAN+rVV10 relaxation of a slab in our DFT code (328 atoms): 1,483 s on 60 vCPUs (Intel Xeon).", "r²SCAN+rVV10 single point of a slab in our DFT code (328 atoms): 268 s on 60 vCPUs (Intel Xeon).", "r²SCAN+rVV10 relaxation of a slab in our DFT code, 2 runs (160 to 168 atoms): 228 to 237 s each on 16 vCPUs (AMD EPYC, Intel Xeon).", "r²SCAN+rVV10 single point of a slab in our DFT code, 2 runs (160 to 168 atoms): 177 to 272 s each on 16 vCPUs (Intel Xeon).", "r²SCAN+rVV10 relaxation of the film that starts from the table's slab in our DFT code (160 atoms): 453 s on 16 vCPUs (Intel Xeon).", "r²SCAN+rVV10 single point of the film that starts from the table's slab in our DFT code (160 atoms): 175 s on 16 vCPUs (Intel Xeon).", "HSE06 band edges of ZnGeN₂, at listed points and over the zone, in our DFT code (16 atoms): 12 s on 16 vCPUs (Intel Xeon).", "HSE06 band edges of CaTa₄O₁₁, at listed points and over the zone, in our DFT code (32 atoms): 94 s on 16 vCPUs (AMD EPYC)."]}